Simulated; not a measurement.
{"series": "Substitution in water of C[Si](C)(C)[O:2][Si:1](C)(C)C, with 3 further water molecules", "what_changes": "the etchant", "about": "These values are gathered from the members' own records, and the series may have further members that aren't given here. A pair of members is compared in the methods that have both. The methods disagree on it if two put it in opposite orders, each by more than any stated margin, and it's otherwise too close to tell if one is within that margin. Signs are counted likewise. A percentage is null where the mean size is within the margin. Agreement between methods doesn't show that they're right.", "quantities": [{"quantity": "the free-energy barrier at 25 °C, in kJ/mol, as the largest rise from the separate reactants, their complex or an intermediate", "methods_and_checks": ["Each cluster is a free molecule, whose name gives the bond that breaks after a dash, or as atoms 1 and 2 of its SMILES, and one step's rate isn't a film's etch rate. The functionals' values are def2-TZVPD single points by PySCF 2.15.1, in SMD water unless another continuum is named, on B3LYP-D4's structures, which a learned potential proposed, and with B3LYP-D4's vibrations. Any CCSD(T) is Psi4 1.11's DLPNO, with MP2's correction to the basis limit and ωB97M-V's solvation. The separate reactants are the cluster alone, and the etchant with its waters, each at 1 mol/L but for water, which is pure. Every method's barrier is along the path whose top is the lowest found by ωB97M-V, though it may start from a minimum beside that path, and every method's highest free energy is on that same path, which needn't be the lowest by the other methods. These calculations missed their check against measurements. ωB97M-V's barriers are 13 kJ/mol (17%) off on average for molecules in water, and order 49 of 53 clearly different pairs rightly, but its differences are about as far off as the measured ones are large. Against films' etch rates it's 27 kJ/mol (30%) off for Si, Ge and their compounds, and 44 (54%) too low for metals' oxides. It orders only 24 of 35 clear pairs of films rightly, and wrongly makes nitride faster than silica in dilute HF, and Ge slower than Si in H₂O₂.", {"for": ["OH⁻", "H₃O⁺ (hydrolysis)"], "about": "Water's own path also runs in such a bath, so a barrier above water's doesn't mean that this etchant slows the step."}, {"for": ["H₃O⁺ (hydrolysis)"], "about": "H₃O⁺ has to stay beside the bond, and one of its own few waters attacks, so its barrier is probably higher than in a bath. "}], "members": [{"member": "water", "note": "Direct.", "ωB97M-V": 162.8, "PBE0-D3(BJ)": 160.6, "r²SCAN-D4": 150.0, "LC-ωPBE-D3(BJ)": 164.0, "ωB97M-V in C-PCM": 175.7}, {"member": "OH⁻", "note": "Associative.", "ωB97M-V": 82.6, "PBE0-D3(BJ)": 95.9, "r²SCAN-D4": 88.6, "LC-ωPBE-D3(BJ)": 93.4, "ωB97M-V in C-PCM": 91.2}, {"member": "H₃O⁺ (hydrolysis)", "note": "Direct. Its record lists a doubt.", "PBE0-D3(BJ)": 91.6, "r²SCAN-D4": 94.6, "LC-ωPBE-D3(BJ)": 88.4, "ωB97M-V in C-PCM": 87.1}]}, {"quantity": "the path's highest free energy above the separate reactants at 25 °C, in kJ/mol", "methods_and_checks": ["Each cluster is a free molecule, whose name gives the bond that breaks after a dash, or as atoms 1 and 2 of its SMILES, and one step's rate isn't a film's etch rate. The functionals' values are def2-TZVPD single points by PySCF 2.15.1, in SMD water unless another continuum is named, on B3LYP-D4's structures, which a learned potential proposed, and with B3LYP-D4's vibrations. Any CCSD(T) is Psi4 1.11's DLPNO, with MP2's correction to the basis limit and ωB97M-V's solvation. The separate reactants are the cluster alone, and the etchant with its waters, each at 1 mol/L but for water, which is pure. Every method's barrier is along the path whose top is the lowest found by ωB97M-V, though it may start from a minimum beside that path, and every method's highest free energy is on that same path, which needn't be the lowest by the other methods. These calculations missed their check against measurements. ωB97M-V's barriers are 13 kJ/mol (17%) off on average for molecules in water, and order 49 of 53 clearly different pairs rightly, but its differences are about as far off as the measured ones are large. Against films' etch rates it's 27 kJ/mol (30%) off for Si, Ge and their compounds, and 44 (54%) too low for metals' oxides. It orders only 24 of 35 clear pairs of films rightly, and wrongly makes nitride faster than silica in dilute HF, and Ge slower than Si in H₂O₂.", {"for": ["OH⁻", "H₃O⁺ (hydrolysis)"], "about": "Water's own path also runs in such a bath, so a barrier above water's doesn't mean that this etchant slows the step."}, {"for": ["H₃O⁺ (hydrolysis)"], "about": "H₃O⁺ has to stay beside the bond, and one of its own few waters attacks, so its barrier is probably higher than in a bath. "}], "members": [{"member": "water", "ωB97M-V": 162.8, "PBE0-D3(BJ)": 160.6, "r²SCAN-D4": 150.0, "LC-ωPBE-D3(BJ)": 164.0, "ωB97M-V in C-PCM": 175.7}, {"member": "OH⁻", "ωB97M-V": 82.6, "PBE0-D3(BJ)": 95.9, "r²SCAN-D4": 88.6, "LC-ωPBE-D3(BJ)": 93.4, "ωB97M-V in C-PCM": 91.2}, {"member": "H₃O⁺ (hydrolysis)", "PBE0-D3(BJ)": 91.6, "r²SCAN-D4": 94.6, "LC-ωPBE-D3(BJ)": 88.4, "ωB97M-V in C-PCM": 87.1}]}]}